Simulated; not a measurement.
{"series": "Defects on a site of N in zinc-blende BN, at the charge 0", "what_changes": "the guest", "about": "These values are gathered from the members' own records, and the series may have further members that aren't given here. A pair of members is compared in the methods that have both. The methods disagree on it if two put it in opposite orders, each by more than any stated margin, and it's otherwise too close to tell if one is within that margin. Signs are counted likewise. A percentage is null where the mean size is within the margin. Agreement between methods doesn't show that they're right.", "quantities": [{"quantity": "the relaxation volume, in Å³", "methods_and_checks": ["Plane-wave PAW DFT, from supercells' stresses, with each method on its own lattice. Against measurements, and as a share of their mean size, HSE06 missed the volumes of 12 dopants in Si, Ge, GaAs and diamond by 20% on average, the pressure shifts of 16 levels in Si, Ge, GaAs and InP by 19%, and the traceless dipoles of 6 defects in Si and diamond by 26%, with every clear sign right. Most of those levels' shifts are largely the band's own. No other host was checked, and so no oxide or nitride."], "members": [{"member": "B on a site of N", "HSE06": 4.5, "DD-r²SCAN": 4.6, "r²SCAN": 4.6}, {"member": "C on a site of N", "HSE06": 2.2, "DD-r²SCAN": 2.3, "r²SCAN": 2.1}, {"member": "a vacancy of N", "HSE06": -1.3, "DD-r²SCAN": -1.2, "r²SCAN": -1.1}], "agreement": {"margin": 0.7, "all methods": {"on_each_member's_sign": {"agree": 3, "disagree": 0}, "on_each_pair's_order": {"agree": 3, "disagree": 0}}, "DD-r²SCAN against HSE06": {"on_each_member's_sign": {"agree": 3, "disagree": 0}, "on_each_pair's_order": {"agree": 3, "disagree": 0}, "mean_difference": 0.1, "mean_absolute_difference_as_percent_of_the_mean_size": 3.7, "mean_absolute_difference_in_changes_between_members_as_percent_of_their_mean_size": 0.0}, "r²SCAN against HSE06": {"on_each_member's_sign": {"agree": 3, "disagree": 0}, "on_each_pair's_order": {"agree": 3, "disagree": 0}, "mean_difference": 0.0667, "mean_absolute_difference_as_percent_of_the_mean_size": 5.0, "mean_absolute_difference_in_changes_between_members_as_percent_of_their_mean_size": 5.2}}}]}